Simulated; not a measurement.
{"material": "amorphous Si₇₂Sc₂₈ oxynitride with 28% N", "family": "silicate, aluminate and oxynitride glasses", "design": {"Al": 0, "Mg": 0, "Sr": 0, "La": 0, "Y": 0, "Sc": 28, "Ta": 0, "Ti": 0, "nitrogen": 28}, "nominal_atomic_percent": {"Si": 27.36, "Sc": 10.64, "O": 44.64, "N": 17.36}, "method": "One small cell of this glass, which a learned potential quenched from the melt. r²SCAN in the DFT code relaxed the atoms without spin, in a cell whose volume the potential had set, and HSE06 was run on the result. A gap lies between a cell's highest filled and lowest empty levels at Γ, so tail and defect states count. The formation energy is from the elements' crystals and O₂ and N₂ molecules, with no correction. The quench is many orders of magnitude faster than any real melt's, and the glass has no hydrogen or pores, so a deposited film may be denser or lighter. This composition may crystallise, unmix or lose nitrogen when it is really melted.", "check_against_measurements": "None of these values has been checked against measurements.", "atoms_in_the_cell": {"N": 14, "O": 35, "Sc": 8, "Si": 22}, "shows_crystalline_order": false, "formation_energy_ev_per_atom": -2.498, "r2scan_gap_ev": 3.09, "hse06_gap_ev": 4.246, "relaxation": {"converged": true, "steps": 8, "energy_change_ev": -0.128, "largest_force_left_ev_per_angstrom": 0.017}, "structure_from_the_learned_potential": {"cubic_cell_side_angstrom": 10.038, "positions_angstrom": {"N": [[9.633, 1.943, 3.483], [7.325, 4.841, 7.265], [0.442, 2.253, 6.317], [7.437, 3.363, 2.433], [7.53, 5.302, 4.498], [9.621, 4.899, 5.812], [4.006, 2.061, 9.728], [5.136, 0.932, 5.365], [6.422, 3.484, 9.84], [6.796, 9.19, 6.337], [4.589, 4.603, 8.086], [8.756, 2.29, 0.521], [8.684, 8.05, 7.619], [3.969, 8.765, 5.779]], "O": [[8.925, 7.609, 5.015], [8.27, 7.865, 1.879], [7.894, 2.668, 5.448], [0.201, 7.297, 9.45], [9.009, 9.541, 9.916], [5.99, 8.51, 3.814], [9.986, 5.949, 3.252], [2.153, 4.212, 6.976], [2.942, 6.765, 7.478], [6.514, 8.897, 0.486], [4.03, 4.579, 0.641], [1.397, 8.304, 1.918], [3.814, 5.45, 5.46], [8.732, 5.09, 0.456], [6.734, 6.445, 9.135], [1.382, 1.998, 8.864], [2.51, 0.672, 4.343], [8.163, 2.177, 7.892], [5.168, 4.114, 3.783], [4.246, 8.982, 1.685], [4.577, 8.818, 8.479], [8.976, 0.192, 5.594], [2.57, 9.934, 0.13], [3.532, 5.917, 2.777], [2.763, 0.928, 6.944], [0.05, 4.329, 8.32], [3.173, 7.105, 0.461], [6.484, 0.843, 8.952], [5.458, 6.929, 7.079], [6.488, 5.531, 1.916], [2.525, 3.729, 3.887], [7.789, 0.483, 2.138], [0.654, 9.762, 7.895], [1.451, 5.176, 1.019], [1.673, 2.24, 1.274]], "Sc": [[6.738, 1.277, 6.715], [6.663, 8.387, 8.373], [0.047, 6.845, 1.519], [5.876, 7.654, 2.107], [1.678, 2.096, 3.324], [8.771, 5.92, 8.488], [0.331, 3.593, 0.147], [4.838, 0.125, 9.996]], "Si": [[9.789, 8.692, 8.73], [8.009, 9.264, 1.136], [3.374, 5.234, 7.015], [9.301, 1.737, 5.129], [3.7, 4.79, 3.993], [7.95, 4.321, 5.848], [4.086, 7.891, 7.205], [8.408, 8.731, 6.057], [6.632, 4.547, 3.307], [6.005, 5.582, 7.91], [8.453, 2.002, 2.208], [7.358, 4.329, 0.98], [2.754, 8.569, 1.141], [2.989, 5.657, 1.219], [2.445, 1.562, 0.022], [7.513, 2.155, 9.351], [0.579, 3.938, 6.807], [9.124, 6.042, 4.562], [4.701, 3.609, 9.554], [1.247, 1.175, 7.427], [3.506, 0.414, 5.572], [5.545, 9.273, 5.159]]}}, "structure_relaxed_by_dft": {"cubic_cell_side_angstrom": 10.038, "positions_angstrom": {"N": [[9.633, 1.927, 3.478], [7.347, 4.884, 7.282], [0.43, 2.252, 6.317], [7.442, 3.375, 2.436], [7.533, 5.322, 4.515], [9.625, 4.921, 5.829], [4.016, 2.039, 9.707], [5.135, 0.891, 5.34], [6.421, 3.5, 9.837], [6.749, 9.112, 6.328], [4.593, 4.586, 8.083], [8.746, 2.335, 0.512], [8.66, 8.1, 7.649], [3.932, 8.736, 5.752]], "O": [[8.953, 7.631, 5.032], [8.296, 7.902, 1.884], [7.892, 2.71, 5.413], [0.197, 7.337, 9.468], [9.056, 9.599, 9.948], [5.967, 8.436, 3.812], [9.985, 5.954, 3.26], [2.145, 4.197, 6.977], [2.929, 6.744, 7.503], [6.54, 8.895, 0.465], [3.999, 4.53, 0.651], [1.447, 8.295, 1.936], [3.809, 5.44, 5.472], [8.741, 5.102, 0.463], [6.734, 6.434, 9.16], [1.388, 1.974, 8.859], [2.507, 0.654, 4.297], [8.108, 2.25, 7.85], [5.176, 4.113, 3.791], [4.283, 9.004, 1.679], [4.549, 8.828, 8.448], [8.846, 0.255, 5.643], [2.596, 9.921, 0.149], [3.514, 5.892, 2.794], [2.753, 0.919, 6.905], [0.042, 4.31, 8.332], [3.241, 7.084, 0.496], [6.493, 0.86, 8.942], [5.449, 6.922, 7.114], [6.503, 5.542, 1.923], [2.537, 3.7, 3.904], [7.753, 0.508, 2.106], [0.666, 9.751, 7.876], [1.449, 5.201, 1.035], [1.697, 2.243, 1.256]], "Sc": [[6.773, 1.224, 6.654], [6.625, 8.346, 8.364], [0.075, 6.866, 1.549], [5.909, 7.66, 2.086], [1.693, 2.081, 3.3], [8.789, 5.939, 8.504], [0.329, 3.595, 0.154], [4.855, 0.122, 9.972]], "Si": [[9.779, 8.721, 8.75], [8.023, 9.287, 1.125], [3.363, 5.223, 7.021], [9.287, 1.766, 5.122], [3.701, 4.769, 4.002], [7.963, 4.341, 5.864], [4.061, 7.875, 7.184], [8.379, 8.724, 6.073], [6.638, 4.561, 3.318], [6.005, 5.569, 7.932], [8.45, 2.011, 2.208], [7.367, 4.331, 0.986], [2.801, 8.548, 1.161], [2.993, 5.639, 1.237], [2.457, 1.541, 0.014], [7.51, 2.179, 9.322], [0.569, 3.939, 6.812], [9.124, 6.062, 4.565], [4.701, 3.593, 9.555], [1.248, 1.169, 7.415], [3.496, 0.402, 5.535], [5.515, 9.226, 5.152]]}}, "run_times": ["a learned potential's quench at 7 K/ps in LAMMPS, 4 melts to a run, 4 runs (400 atoms): 3,137 to 3,172 s each on 4 vCPUs (Intel Xeon).", "a learned potential's quench of 6 small cells in LAMMPS (79 atoms): 176 s on 4 vCPUs (Intel Xeon).", "r²SCAN relaxation, 6 runs (79 atoms): 30 to 69 s each on 16 vCPUs (Intel Xeon).", "r²SCAN single point, 6 runs (79 atoms): 5 to 13 s each on 16 vCPUs (AMD EPYC, Intel Xeon).", "HSE06 single point, 6 runs (79 atoms): 11 to 38 s each on 16 vCPUs (AMD EPYC, Intel Xeon)."]}